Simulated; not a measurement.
{"series": "Thermal ALD on Mo₅Si₃(110) from MoO2Br2", "what_changes": "the co-reactant", "about": "These values are gathered from the members' own records, and the series may have further members that aren't given here. A pair of members is compared in the methods that have both. The methods disagree on it if two put it in opposite orders, each by more than any stated margin, and it's otherwise too close to tell if one is within that margin. Signs are counted likewise. A percentage is null where the mean size is within the margin. Agreement between methods doesn't show that they're right.", "quantities": [{"quantity": "the width of the film's window of self-limited growth up to 400 °C, in K (25 for each temperature in it)", "methods_and_checks": ["Our own mean-field simulations of thermal ALD on one face of the film, every 25 °C from 50 to 650 °C, with rate constants from plane-wave DFT: rev-vdW-DF2's structures and vibrations, and each functional's single points. Doses are 10 Pa of the precursor for 2 s and 100 Pa of each co-reactant for 10 s. optB88-vdW is close kin to rev-vdW-DF2, and RPBE has no dispersion, which can give a molecule a false barrier to landing. The model has only the film's own surface and buries free carbon only where a quantity says so, so it can miss the decomposition that ends a real window. It assumes that by-products never return, so that an uphill cycle can run, that a dose of Si or B limits itself, and that just one layer of a compound film can react in a cycle, and mixes freely. It also assumes that H and a co-reactant's own species don't crowd the precursor's, though in DFT's layers they do. Many windows rest on that, so a note gives rev-vdW-DF2's value with shared crowding where it differs. Each cycle has its own list of steps, whose choice can change a carbon-bearing precursor's growth hundreds of times, and decide whether there is any. A full layer can jam, since a step's products need their whole size in it, which can give a false lack of growth. Growth can be very sensitive to those sizes: making one residue 7% smaller cut one cycle's a hundredfold, and giving fragments that differ only in H their own sizes, in place of one, moved some onsets by over 200 K, in several functionals alike. Growth counts as the film's where it's near its composition, the precursor doesn't go on depositing with its residues, and no one foreign solid stays favoured, with over one atom a nm² of its foreign elements on the face, through all the doses (in unlimited growth, the precursor's) of the last cycle, or of most of the last ones where they swing. One usually is after some dose, so a real film may be impure. Growth doesn't count as self-limited where a longer dose of the precursor, or of a co-reactant with Al or Zn, was found to raise the deposit steeply, to several layers. All four functionals put every checked deposition from a halide, a carbonyl or RuO4 too far uphill, by about half of its enthalpy's mean size, so a lack of growth, or etching, may be false even where they agree. This model missed our pass mark against published processes (70% of each outcome right, and temperatures within 50 K, better than guessing their median and 75% in order). So did an earlier version, whose cases guided its changes. It ran at its own doses, on flat faces, and is fitted to no case, but wasn't built blind to any. Growth counted, self-limited or not, at any temperature that the paper tried, unless one foreign solid stayed favoured. The figures are rev-vdW-DF2's. Its new cases are too few for a pass. Of 6 processes that grew the metal, it grew it in 3, but all of those are just old cases with one more dose. In 6 that grew an oxide or a nitride, it grew no metal, but nothing else either. For 7 precursors, its temperatures of decomposition were a mean 219 K from the published ones (42% of the absolute temperature; +162 K with its sign), or 120 K (23%; +40 K) if their carbon can become graphite, against 85 K for guessing their median. Many of the published ones are only upper bounds, and one is disputed. On the old cases, which are no test of the changes, it grew the metal in 19 of the 24 that did (RPBE in 4, and rev-vdW-DF2 in 2 if every adsorbate crowds every other), and wrongly in 3 of the 11 that didn't. It was off by 78 K (16%; +58 K) in 18 lowest reported temperatures of growth, against 47 K for guessing, and by 267 K (50%; +255 K) in 8 of decomposition, or 126 K (24%; +37 K) with graphite, against 86 K. Temperatures outside 50 to 650 °C count as those ends, and without graphite 9 of the 15 precursors didn't decompose below 650 °C. Most of the processes that grew the metal burn the ligands of Ru, Rh or Ir, and none confirms the model's growth from a chloride, or of a silicide or an aluminide. The model also missed our pass mark on published processes for Co, Cu, Ni, Pt, W and four nitrides, with no silicide or aluminide among them. They were listed beforehand, but the model was then changed after runs on closely related cycles, and a few weren't calculated. In rev-vdW-DF2 it grew the metal in 13 of 15 that did (7 if every adsorbate crowds every other, and 4 in RPBE), though two of those were only a Cu precursor's own decomposition. The count stayed at 13 until more of nitrogen's steps were added, which made it 14, but that came after these results had been seen, so the gain is no test. It grew the metal in just 2 of 12 more that had been set aside as poorer tests. It grew a conducting nitride in 2 of 10 that did, and only from 450 °C. Of 28 that gave an oxide, another nitride or nothing, it wrongly grew the conductor in 11 (4 with that crowding), and nothing in 14. With O₂ or O₃ as the only co-reactant, all 12 processes of Co, Cu, Ni and W really gave oxides, but it gave the metal in 7. It was off by a mean 122 K (23% of the absolute temperature; +89 K with its sign) in 11 lowest reported temperatures of growth, most of all on the nitrides, against 79 K for guessing their median. In 11 temperatures of decomposition, many only bounds and none on Cu or Ni, it was off by 264 K (51%; +264 K), or 135 K (26%; +84 K) with graphite, against 66 K. Those figures count as 650 °C the 2 that didn't grow below that, and the 7 that didn't decompose (1 with graphite)."], "members": [{"member": "Si2Cl6 and then H2", "note": "MoOBr2 or SiO leaves as fast as its vapour pressure in the model allows at 550 to 575 °C in rev-vdW-DF2; 375 °C in r²SCAN+rVV10; 575 °C in optB88-vdW. That rate is an upper bound, and the pressure can be several powers of ten off, so any etching, onset or end of growth there is unsure. Near or below the simulated amounts of O*, DFT's layers rebuild the face or react, so their saturation is unsure, and a real face may go on reacting.", "rev-vdW-DF2": 0.0, "r²SCAN+rVV10": 0.0, "optB88-vdW": 0.0, "RPBE": 0.0}, {"member": "Si2H6", "note": "MoOBr2 or SiO leaves as fast as its vapour pressure in the model allows at 550 to 650 °C in rev-vdW-DF2; 375 °C in r²SCAN+rVV10; 550 to 650 °C in optB88-vdW; 425 to 550 °C in RPBE. That rate is an upper bound, and the pressure can be several powers of ten off, so any etching, onset or end of growth there is unsure. Near or below the simulated amounts of O*, DFT's layers rebuild the face or react, so their saturation is unsure, and a real face may go on reacting.", "rev-vdW-DF2": 0.0, "r²SCAN+rVV10": 0.0, "optB88-vdW": 0.0, "RPBE": 0.0}, {"member": "Si3H8", "note": "MoOBr2 or SiO leaves as fast as its vapour pressure in the model allows at 550 to 650 °C in rev-vdW-DF2; 375 °C in r²SCAN+rVV10; 550 to 650 °C in optB88-vdW; 425 to 550 °C in RPBE. That rate is an upper bound, and the pressure can be several powers of ten off, so any etching, onset or end of growth there is unsure. Near or below the simulated amounts of O*, DFT's layers rebuild the face or react, so their saturation is unsure, and a real face may go on reacting.", "rev-vdW-DF2": 0.0, "r²SCAN+rVV10": 0.0, "optB88-vdW": 0.0, "RPBE": 0.0}, {"member": "SiCl4 and then H2", "note": "MoOBr2 or SiO leaves as fast as its vapour pressure in the model allows at 550 to 600 °C in rev-vdW-DF2; 375 °C in r²SCAN+rVV10; 550 to 625 °C in optB88-vdW. That rate is an upper bound, and the pressure can be several powers of ten off, so any etching, onset or end of growth there is unsure. Near or below the simulated amounts of O*, DFT's layers rebuild the face or react, so their saturation is unsure, and a real face may go on reacting.", "rev-vdW-DF2": 0.0, "r²SCAN+rVV10": 0.0, "optB88-vdW": 0.0, "RPBE": 0.0}, {"member": "SiH2Cl2", "note": "MoOBr2 or SiO leaves as fast as its vapour pressure in the model allows at 550 to 650 °C in rev-vdW-DF2; 375 °C in r²SCAN+rVV10; 550 to 650 °C in optB88-vdW; 425 to 525 °C in RPBE. That rate is an upper bound, and the pressure can be several powers of ten off, so any etching, onset or end of growth there is unsure. Near or below the simulated amounts of O*, DFT's layers rebuild the face or react, so their saturation is unsure, and a real face may go on reacting.", "rev-vdW-DF2": 0.0, "r²SCAN+rVV10": 0.0, "optB88-vdW": 0.0, "RPBE": 0.0}, {"member": "SiH2I2", "note": "MoOBr2 or SiO leaves as fast as its vapour pressure in the model allows at 550 to 650 °C in rev-vdW-DF2; 375 °C in r²SCAN+rVV10; 550 to 650 °C in optB88-vdW; 425 to 550 °C in RPBE. That rate is an upper bound, and the pressure can be several powers of ten off, so any etching, onset or end of growth there is unsure. Near or below the simulated amounts of O*, DFT's layers rebuild the face or react, so their saturation is unsure, and a real face may go on reacting.", "rev-vdW-DF2": 0.0, "r²SCAN+rVV10": 0.0, "optB88-vdW": 0.0, "RPBE": 0.0}, {"member": "SiH3CH3", "note": "MoOBr2 or SiO leaves as fast as its vapour pressure in the model allows at 550 to 650 °C in rev-vdW-DF2; 375 °C in r²SCAN+rVV10; 550 to 650 °C in optB88-vdW; 425 to 550 °C in RPBE. That rate is an upper bound, and the pressure can be several powers of ten off, so any etching, onset or end of growth there is unsure. Near or below the simulated amounts of O*, DFT's layers rebuild the face or react, so their saturation is unsure, and a real face may go on reacting.", "rev-vdW-DF2": 0.0, "r²SCAN+rVV10": 0.0, "optB88-vdW": 0.0, "RPBE": 0.0}, {"member": "SiH3Cl", "note": "MoOBr2 or SiO leaves as fast as its vapour pressure in the model allows at 550 to 650 °C in rev-vdW-DF2; 375 °C in r²SCAN+rVV10; 550 to 650 °C in optB88-vdW; 425 to 550 °C in RPBE. That rate is an upper bound, and the pressure can be several powers of ten off, so any etching, onset or end of growth there is unsure. Near or below the simulated amounts of O*, DFT's layers rebuild the face or react, so their saturation is unsure, and a real face may go on reacting.", "rev-vdW-DF2": 0.0, "r²SCAN+rVV10": 0.0, "optB88-vdW": 0.0, "RPBE": 0.0}, {"member": "SiH3N(CH3)2", "note": "MoOBr2 or SiO leaves as fast as its vapour pressure in the model allows at 550 to 650 °C in rev-vdW-DF2; 375 °C in r²SCAN+rVV10; 550 to 650 °C in optB88-vdW; 425 to 550 °C in RPBE. That rate is an upper bound, and the pressure can be several powers of ten off, so any etching, onset or end of growth there is unsure. Near or below the simulated amounts of O*, DFT's layers rebuild the face or react, so their saturation is unsure, and a real face may go on reacting.", "rev-vdW-DF2": 0.0, "r²SCAN+rVV10": 0.0, "optB88-vdW": 0.0, "RPBE": 0.0}, {"member": "SiH4", "note": "MoOBr2 or SiO leaves as fast as its vapour pressure in the model allows at 550 to 650 °C in rev-vdW-DF2; 375 °C in r²SCAN+rVV10; 550 to 650 °C in optB88-vdW; 425 to 550 °C in RPBE. That rate is an upper bound, and the pressure can be several powers of ten off, so any etching, onset or end of growth there is unsure. Near or below the simulated amounts of O*, DFT's layers rebuild the face or react, so their saturation is unsure, and a real face may go on reacting.", "rev-vdW-DF2": 0.0, "r²SCAN+rVV10": 0.0, "optB88-vdW": 0.0, "RPBE": 0.0}, {"member": "SiH4 and then H2", "note": "MoOBr2 or SiO leaves as fast as its vapour pressure in the model allows at 550 to 650 °C in rev-vdW-DF2; 375 °C in r²SCAN+rVV10; 550 to 650 °C in optB88-vdW; 425 to 550 °C in RPBE. That rate is an upper bound, and the pressure can be several powers of ten off, so any etching, onset or end of growth there is unsure. Near or below the simulated amounts of O*, DFT's layers rebuild the face or react, so their saturation is unsure, and a real face may go on reacting.", "rev-vdW-DF2": 0.0, "r²SCAN+rVV10": 0.0, "optB88-vdW": 0.0, "RPBE": 0.0}, {"member": "SiHCl3 and then H2", "note": "MoOBr2 or SiO leaves as fast as its vapour pressure in the model allows at 550 to 650 °C in rev-vdW-DF2; 375 °C in r²SCAN+rVV10; 575 to 650 °C in optB88-vdW; 425 °C in RPBE. That rate is an upper bound, and the pressure can be several powers of ten off, so any etching, onset or end of growth there is unsure. Near or below the simulated amounts of O*, DFT's layers rebuild the face or react, so their saturation is unsure, and a real face may go on reacting.", "rev-vdW-DF2": 0.0, "r²SCAN+rVV10": 0.0, "optB88-vdW": 0.0, "RPBE": 0.0}], "agreement": {"margin": 25.0, "all methods but RPBE": {"on_each_member's_sign": {"agree": 0, "disagree": 0, "too_close_to_tell": 12}, "on_each_pair's_order": {"agree": 0, "disagree": 0, "too_close_to_tell": 66}}, "all methods": {"on_each_member's_sign": {"agree": 0, "disagree": 0, "too_close_to_tell": 12}, "on_each_pair's_order": {"agree": 0, "disagree": 0, "too_close_to_tell": 66}}, "r²SCAN+rVV10 against rev-vdW-DF2": {"on_each_member's_sign": {"agree": 0, "disagree": 0, "too_close_to_tell": 12}, "on_each_pair's_order": {"agree": 0, "disagree": 0, "too_close_to_tell": 66}, "mean_difference": 0.0, "mean_absolute_difference_as_percent_of_the_mean_size": null, "mean_absolute_difference_in_changes_between_members_as_percent_of_their_mean_size": null}, "optB88-vdW against rev-vdW-DF2": {"on_each_member's_sign": {"agree": 0, "disagree": 0, "too_close_to_tell": 12}, "on_each_pair's_order": {"agree": 0, "disagree": 0, "too_close_to_tell": 66}, "mean_difference": 0.0, "mean_absolute_difference_as_percent_of_the_mean_size": null, "mean_absolute_difference_in_changes_between_members_as_percent_of_their_mean_size": null}, "RPBE against rev-vdW-DF2": {"on_each_member's_sign": {"agree": 0, "disagree": 0, "too_close_to_tell": 12}, "on_each_pair's_order": {"agree": 0, "disagree": 0, "too_close_to_tell": 66}, "mean_difference": 0.0, "mean_absolute_difference_as_percent_of_the_mean_size": null, "mean_absolute_difference_in_changes_between_members_as_percent_of_their_mean_size": null}}}]}